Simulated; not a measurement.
{"formula": "Fr2RbGdCl6", "space_group": "Fm-3m", "property": "magnetic ordering temperature, exchange couplings and magnons", "method": {"name": "r²SCAN+rVV10 fit to collinear orders' energies, with a classical Monte Carlo", "program": "The DFT code and UppASD 6.0.2", "known_error": "Our tests had too few crystals with such spins to give its error."}, "notes": ["These values belong to the calculated collinear order, which may well not be the real one, and another order would have others.", "The couplings are from the energies of collinear orders, with the relaxed crystal held. 8 runs were made, in cells of up to 40 atoms. The k-meshes have 9 to 18 points.", "The values leave out spin–orbit coupling.", "The remaining notes are on the crystal's structure and ground state.", "Nearly all the compounds of Fr from which the hull is built are copies of like elements' compounds, so a missing competing phase is likelier than usual.", "The gap of a halide in r²SCAN+rVV10 is typically 25 to 35% too narrow, by our tests.", "With spin–orbit coupling a gap in r²SCAN+rVV10 is usually too narrow, so it needn't be nearer the real one than the gap without.", "r²SCAN+rVV10 can choose the wrong magnetic order, or give one to a crystal that really has none."], "caution": "Some of these results are doubtful; see the notes after them.", "structure": {"cell": {"a": 11.393}, "sites": [["Fr", "8c", 0.25, 0.25, 0.25], ["Rb", "4a", 0, 0, 0], ["Gd", "4b", 0.5, 0.5, 0.5], ["Cl", "24e", 0.2678, 0, 0]], "relaxed_in": "r²SCAN+rVV10", "starting_structure": "a guess, made by putting other elements into another crystal's structure, with its cell estimated from like compounds, by learned potentials and a fit to DFT's volumes"}, "values": {"curie_temperature_K": null}, "ground_state": {"method": "r²SCAN+rVV10", "program": "dft", "energy_above_hull_meV_per_atom": 25, "magnetic_order": "ferromagnetic", "kind_of_order_is_decided_in_this_method": false}, "notes_on_the_results": {"notes": ["The fit is too poor for any of the figures below to be given as a value. Such a misfit comes from couplings of more than two spins, from orbitals that are filled differently in different orders, or from longer couplings than could be fitted.", "They are fitted to E = −Σ J e·e over pairs of unit vectors, so a positive J favours parallel spins. There is 1 coupling, out to 8.1 Å, which takes in those of longer bonds. The fit misses the energies by 0.01 meV per spin, where those energies span 0.02 meV per spin. The spins are Gd 7.0 μB, by the orders' net moments.", "No coupling reaches 0.01 meV, so its spins are as good as free, and there are no values.", "The remaining notes are on the crystal's structure and ground state.", "The magnetic order is undecided, since the lowest states are too close to rank with confidence. The spins lie 8.1 Å or more apart and hardly couple, so they would be paramagnetic at all but the lowest temperatures."]}, "run_times": {"this_property": ["r²SCAN+rVV10 single point, 4 runs (20 atoms, spin-polarised): from 2.0 min (18 k-points) to 3.1 min (16 k-points) on 4 vCPUs (Intel Xeon), summing to 11 min.", "r²SCAN+rVV10 single point, 4 runs (40 atoms, 9 k-points, spin-polarised): 88 s to 4.4 min each on 16 vCPUs (Intel Xeon), summing to 11 min.", "Together these used 3.7 vCPU-hours."]}}